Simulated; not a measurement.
{"formula": "InCr3S5", "space_group": "C2/m", "property": "a calculation that gave no result", "of": {"calculation": "the dielectric response"}, "method": {"name": "the dielectric response, for the crystal as relaxed in r²SCAN", "program": "dft"}, "notes": ["Perturbation theory here doesn't take r²SCAN with spin. So this calculation moves atoms for the vibrations and the Born charges, and takes the electronic permittivity from HSE06, or failing that from PBEsol. It also repeats the whole in PBEsol, for comparison.", "The remaining notes are on the crystal's structure and ground state.", "r²SCAN can choose the wrong magnetic order, or give one to a crystal that really has none."], "caution": "The crystal's structure or ground state is in some doubt; see the notes after the results.", "structure": {"cell": {"a": 19.38, "b": 3.485, "c": 12.017, "beta": 121.88}, "sites": [["In", "4i", 0.2283, 0, 0.3116], ["Cr", "2a", 0, 0, 0], ["Cr", "2c", 0, 0, 0.5], ["Cr", "4i", 0.3362, 0, 0.1127], ["Cr", "4i", 0.4869, 0, 0.728], ["S", "4i", 0.0768, 0, 0.8939], ["S", "4i", 0.0899, 0, 0.4158], ["S", "4i", 0.2456, 0, 0.8821], ["S", "4i", 0.4195, 0, 0.8466], ["S", "4i", 0.4219, 0, 0.3503]], "relaxed_in": "r²SCAN", "starting_structure": "a guess, made by putting other elements into another crystal's structure, and relaxing or resizing it with learned potentials"}, "ground_state": {"method": "r²SCAN", "program": "dft", "energy_above_hull_meV_per_atom": 2, "magnetic_order": "antiferromagnetic"}, "notes_on_the_results": {"notes": ["It was stopped before it finished.", "The remaining notes are on the crystal's structure and ground state.", "In its magnetic order, a distortion shifts atoms by up to 0.04 Å, which is averaged out in the structure that is given.", "Without a U, the gap in r²SCAN of a compound with moments on an open d shell can be several times too narrow."]}, "run_times": {"this_calculation": ["PBEsol+U single point (36 atoms, 20 k-points, spin-polarised): 11 s on 16 vCPUs (Intel Xeon).", "HSE06 single point (36 atoms, 20 k-points, spin-polarised): 4.6 min on 16 vCPUs (Intel Xeon).", "r²SCAN single point with Berry-phase polarisation, out of memory, 2 runs (36 atoms, 11×11×11 k-mesh, spin-polarised): 21 to 49 s each on 32 vCPUs.", "r²SCAN single point with Berry-phase polarisation, 2 runs (36 atoms, 11×11×11 k-mesh, spin-polarised): 6.4 to 12 min each on 32 vCPUs.", "Together these used 12 vCPU-hours."]}}